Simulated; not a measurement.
{"material": "C2/m CuAl(11-2) on Immm K₂PtS₂(011)", "family": "metals on semiconductors and insulators", "design": {"substrate": "K2PtS2", "film": "CuAl", "fit": 1}, "method": "One abrupt interface between two stoichiometric slabs in vacuum, at 0 K, with the film strained to the substrate. Indices are on the axes of each space group's standard setting. Each crystal was relaxed beforehand in r²SCAN+rVV10 in VASP. The learned potential PET-MAD ranked its faces and endings, and with D3 chose the arrangement, and but for magnetic metals and some other magnets set the film's thinning and inner displacements and each slab's far face, which DFT holds as they are. r²SCAN+rVV10 in our DFT code (PAW, 480 eV, dipole correction) relaxed up to 6 Å on each side of the interface, and the same atoms of each slab alone, for up to three pairs of endings. The values are those of the pair with the highest work of separation less the cost of its two cuts, which is the potential's less what the bare slabs gain in DFT. Band edges are those of the unstrained bulk crystals in HSE06, plus any spin–orbit shift from r²SCAN in VASP, lined up by the atoms' potentials in each slab's middle, and followed to the interface along any field there.", "check_against_measurements": {"summary": "The barriers were compared with published measurements on 249 pairs, whatever face was measured and with a pair's two barriers related by its measured gap, and were 0.45 eV off for electrons and 0.53 for holes (root mean square), with the largest misses on wide gaps. Their differences between two substrates under one metal beat predicting none, though for electrons only narrowly without the gaps of over 5 eV, but those between two metals on one substrate didn't: they were 0.44 eV off against 0.38, though 70% of those measured at 0.2 eV or more had the right sign. The works were compared with those of 62 pairs, mostly from liquid drops on ceramics or glass and then raised by 28% (the median by which the solid metals' calculated surface energies exceed their liquids' measured surface tensions), and were 0.76 J/m² too high on average, most of all on nitrides, SiC and diamond, and their differences were worse than predicting none (1.04 against 0.54 J/m²). The dipole is unchecked. Where two metals' barriers were calculated to differ by 0.65 eV or more, the measured difference was typically a third of that, so a ranking of metals is the calculation's, and may not hold in real contacts. The 25 electron barriers that were calculated at 0.6 eV or less, with 1.5 eV or more for holes, were 0.5 eV too low on average. About a fifth of the library was added after this comparison: most of its magnets, ordered alloys and semimetals, every crystal of over 24 atoms, and those with Pr, Nd or a noble gas. Eleven electron barriers with those metals, seven of them Cr's, were then 0.77 eV off, or 0.43 without Cr on BN, which was 2.2 eV too low. Three more were stopped unfinished.", "properties": {"electron barrier": {"bar": "missed, with an error in a change of substrate of 0.63 eV, against a bar of 0.40 and 1.31 for predicting no change", "least_change_taken_as_resolved": "0.65 eV"}, "hole barrier": {"bar": "missed, with an error in a change of substrate of 0.80 eV, against a bar of 0.40 and 1.71 for predicting no change", "least_change_taken_as_resolved": "0.8 eV"}}, "failed": {"a barrier's change between two metals on one substrate": "an error of 0.44 eV, against a bar of 0.40 and 0.38 for predicting no change", "work of separation": "an error in a change of 1.04 J/m², against a bar of 0.45 and 0.54 for predicting no change"}}, "known_limit": "Against measurements of liquid metals on crystals with a gap, this method's works of separation did worse than predicting no change. They are those of ideal, clean faces, and can be many times the measured ones, above all on diamond, SiC and nitrides. Our DFT code often warns that a k-mesh, which is shifted off Γ, lacks the crystal's symmetry. For 107 bulk crystals with that warning, the HSE06 gaps were within 0.1 eV of VASP's. Its effect on the slabs is untested.", "warnings": ["Nothing tests how far the two crystals would react in time, or whether this interface could be grown. Other faces, endings or oxygen contents can give very different values."], "caution": "Some of these results are doubtful; see the notes after them.", "substrate": {"formula": "K2PtS2", "space_group": "Immm", "lattice_lengths_A": [3.61, 7.057, 9.307], "face": "(011)", "cells_in_the_ending": 1, "outer_planes_before_relaxing": "K, S at 0.5 Å, Pt at 1.7 Å, S at 3.0 Å", "on_the_relaxed_bare_face": "each element's outermost atom lies at a depth of 0.0 Å for K, 0.3 Å for S and 1.6 Å for Pt", "hse06_gap_eV": 2.4, "r2scan_rvv10_gap_without_spin_orbit_coupling_eV": 1.49, "spin_orbit_coupling_included": true, "bare_ionisation_energy_eV": 3.67, "bare_electron_affinity_eV": 1.26}, "film": {"formula": "CuAl", "space_group": "C2/m", "lattice_lengths_A": [11.932, 4.062, 6.834], "face": "(11-2)", "cells_in_the_ending": 1, "outer_planes_before_relaxing": "Cu, CuAl at 0.6 Å, CuAl₂ at 1.1 Å, CuAl at 1.5 Å", "on_the_relaxed_bare_face": "each element's outermost atom lies at a depth of 0.0 Å for Cu and 0.4 Å for Al", "note": "The lattice lengths are the unstrained crystal's, and the bare levels the strained film's.", "bare_work_function_eV": 4.33}, "fit": "2 cells of CuAl(11-2) on 5 of K₂PtS₂(011), with [1-10] along [11-1], in 105.4 Å² and 200 atoms; the film is strained by +2.0% and −4.0% in the plane and +0.9% along its normal", "values": {"electron_barrier_eV": 0.7, "hole_barrier_eV": 1.7, "work_of_separation_J_per_m2": 0.81, "shortest_distance_across_A": 2.28, "interface_dipole_eV": 2.36}, "standard_errors": {}, "definitions": {"electron_barrier_eV": "The substrate's conduction edge less the Fermi level.", "hole_barrier_eV": "The Fermi level less the substrate's valence edge.", "work_of_separation_J_per_m2": "The energy to part the interface into two relaxed slabs, with the film still strained.", "shortest_distance_across_A": "The shortest distance between an atom of the substrate and one of the film.", "interface_dipole_eV": "How far joining raises the film's levels against the substrate's, from where a common vacuum level puts them."}, "search": ["the learned potential PET-MAD, with D3's dispersion, relaxed 48 placings of 3 pairs of endings, and has a work of separation of 1.00 J/m² for this one", "K₂PtS₂ ends, before relaxing and in one cell of its face, in K, S at 0.5 Å, Pt at 1.7 Å, S at 3.0 Å", "CuAl ends, before relaxing and in one cell of its face, in Cu, CuAl at 0.6 Å, CuAl₂ at 1.1 Å, CuAl at 1.5 Å"], "other_endings": ["in the same DFT with CuAl ending in Cu, Cu at 0.6 Å, CuAl at 1.1 Å, CuAl₂ at 1.7 Å, which ranks 0.12 J/m² behind: electron barrier 0.66 eV, hole barrier 1.74 eV, dipole +2.30 eV and work of separation 0.83 J/m², with a bare work function of 4.23 eV for CuAl and Cu–S nearest across (its joined cell's furthest atom, of Al, moved 0.93 Å)", "in the same DFT with CuAl ending in CuAl, CuAl₂ at 0.6 Å, CuAl at 0.9 Å, CuAl at 1.4 Å, which ranks 0.16 J/m² behind: electron barrier 0.69 eV, hole barrier 1.71 eV, dipole +2.44 eV and work of separation 0.64 J/m², with a bare work function of 4.40 eV for CuAl and Al–S nearest across (its joined cell's furthest atom, of Al, moved 0.98 Å)"], "bonding": "shortest distance across 2.28 Å (Cu–S, the film's atom first); contacts within 1.17 times their covalent radii and 0.7 Å of both atoms' shortest: Cu–S 0.9 per nm² at 2.28 Å, Al–S 2.8 per nm² at 2.39–2.47 Å, Cu–K 8.5 per nm² at 3.05–3.79 Å, Al–K 5.7 per nm² at 3.21–3.68 Å", "structure": {"cell_A": [[1.805, 5.84, 0.0], [-16.246, 5.84, 0.0], [0.0, 0.0, 48.0]], "symbols": "K S Pt S K K S Pt S K K S Pt S K K S Pt S K K S Pt S K K S Pt S K K S Pt S K K S Pt S K K S Pt S K K S Pt S K K S Pt S K K S Pt S K K S Pt S K K S Pt S K K S Pt S K K S Pt S K K S Pt S K K S Pt S K K S Pt S K K S Pt S K Cu Al Al Cu Al Cu Al Al Cu Cu Cu Al Al Cu Al Cu Al Al Cu Cu Cu Al Al Cu Al Cu Al Al Cu Cu Cu Al Al Cu Al Cu Al Al Cu Cu Cu Al Al Cu Al Cu Al Al Cu Cu Cu Al Al Cu Al Cu Al Al Cu Cu Cu Al Al Cu Al Cu Al Al Cu Cu Cu Al Al Cu Al Cu Al Al Cu Cu Cu Al Al Cu Al Cu Al Al Cu Cu Cu Al Al Cu Al Cu Al Al Cu Cu", "substrate_atoms": 100, "positions_from_the_learned_potential_A": [[-12.64, 7.13, 7.13], [-10.83, 9.7, 7.5], [-12.64, 10.58, 8.74], [-12.64, 5.67, 9.97], [-10.83, 8.32, 10.5], [-14.44, 5.43, 12.62], [-12.64, 8.06, 13.13], [-10.83, 8.99, 14.35], [-12.64, 9.92, 15.57], [-12.64, 6.71, 16.08], [-10.83, 9.7, 18.24], [-10.83, 6.49, 18.75], [-12.64, 7.42, 19.97], [-10.83, 8.34, 21.2], [-12.64, 10.98, 21.7], [-12.64, 8.08, 23.82], [-12.73, 4.94, 24.4], [-10.81, 5.8, 25.55], [-12.51, 6.66, 26.93], [-10.72, 9.17, 27.07], [-9.03, 7.13, 7.13], [-9.03, 3.86, 7.5], [-10.84, 4.74, 8.74], [-9.03, 5.67, 9.97], [-7.22, 8.32, 10.5], [-10.83, 5.43, 12.62], [-9.03, 8.06, 13.13], [-7.22, 8.99, 14.35], [-10.83, 4.08, 15.57], [-9.03, 6.71, 16.08], [-9.03, 3.86, 18.24], [-7.22, 6.49, 18.75], [-9.03, 7.42, 19.97], [-7.22, 8.34, 21.2], [-10.83, 5.14, 21.7], [-9.04, 8.09, 23.76], [-9.07, 4.89, 24.25], [-7.23, 5.79, 25.44], [-8.97, 6.69, 26.7], [-9.02, 3.51, 27.08], [-5.42, 7.13, 7.13], [-5.42, 3.86, 7.5], [-7.23, 4.74, 8.74], [-5.42, 5.67, 9.97], [-5.42, 2.48, 10.5], [-7.22, 5.43, 12.62], [-5.42, 8.06, 13.13], [-5.42, 3.15, 14.35], [-7.22, 4.08, 15.57], [-5.42, 6.71, 16.08], [-5.42, 3.86, 18.24], [-3.61, 6.49, 18.75], [-5.42, 7.42, 19.97], [-5.42, 2.5, 21.2], [-7.22, 5.14, 21.7], [-5.43, 8.08, 23.75], [-5.36, 4.89, 24.25], [-3.63, 5.73, 25.63], [-5.49, 6.69, 26.73], [-5.5, 3.43, 26.98], [-0.0, 1.29, 7.13], [-14.44, 9.7, 7.5], [-0.01, 4.74, 8.74], [-14.44, 11.51, 9.97], [-14.44, 8.32, 10.5], [-0.0, 5.43, 12.62], [-0.0, 2.22, 13.13], [-14.44, 8.99, 14.35], [-0.0, 4.08, 15.57], [-0.0, 0.87, 16.08], [-14.44, 9.7, 18.24], [-14.44, 6.49, 18.75], [-0.0, 1.58, 19.97], [-14.44, 8.34, 21.2], [-0.0, 5.14, 21.7], [0.02, 2.19, 23.87], [-14.42, 10.71, 24.56], [-14.44, 5.73, 25.84], [-0.05, 0.7, 27.1], [-14.36, 9.12, 27.47], [-1.81, 7.13, 7.13], [-1.81, 3.86, 7.5], [-3.62, 4.74, 8.74], [-1.81, 5.67, 9.97], [-1.81, 2.48, 10.5], [-3.61, 5.43, 12.62], [-3.61, 2.22, 13.13], [-1.81, 3.15, 14.35], [-3.61, 4.08, 15.57], [-1.81, 6.71, 16.08], [-1.81, 3.86, 18.24], [-0.0, 6.49, 18.75], [-3.61, 1.58, 19.97], [-1.81, 2.5, 21.2], [-3.61, 5.14, 21.7], [-3.6, 2.19, 23.8], [-1.77, 4.86, 24.44], [-0.02, 5.68, 25.81], [-1.89, 6.52, 27.03], [-1.87, 3.31, 27.23], [-13.53, 7.28, 40.87], [-7.45, 5.72, 40.57], [-11.24, 6.53, 40.55], [-9.57, 4.44, 40.44], [-7.31, 3.04, 40.56], [-13.12, 4.95, 40.15], [-9.75, 8.83, 40.04], [-13.13, 9.24, 39.63], [-7.38, 7.96, 39.56], [-9.28, 6.56, 39.1], [-11.11, 5.09, 38.47], [-13.36, 6.7, 38.4], [-8.74, 4.25, 38.13], [-13.48, 11.03, 37.95], [-11.21, 9.81, 37.78], [-8.95, 8.54, 37.59], [-7.33, 6.55, 37.51], [-10.93, 7.06, 37.11], [-13.09, 8.66, 37.02], [-6.88, 4.32, 36.5], [-6.96, 8.74, 35.97], [-10.92, 4.49, 35.95], [-12.72, 10.83, 35.56], [-11.09, 8.85, 35.42], [-8.84, 7.59, 35.25], [-6.59, 6.34, 35.08], [-13.08, 7.28, 34.94], [-8.56, 4.85, 34.55], [-10.72, 6.44, 34.53], [-12.61, 5.02, 34.02], [-12.72, 9.44, 33.49], [-6.76, 8.13, 33.39], [-10.38, 8.61, 32.98], [-8.74, 6.64, 32.87], [-6.46, 5.41, 32.7], [-12.32, 7.07, 32.59], [-10.71, 5.11, 32.42], [-14.24, 5.64, 32.23], [-8.36, 4.28, 32.03], [-8.43, 8.63, 31.46], [-10.39, 7.24, 30.81], [-12.46, 8.72, 30.83], [-7.99, 6.37, 30.37], [-14.38, 7.39, 30.4], [-12.12, 6.38, 29.28], [-9.91, 4.92, 30.05], [-6.44, 8.59, 30.12], [-10.2, 9.71, 30.22], [-14.11, 5.07, 29.79], [-14.31, 10.31, 31.04], [-5.41, 4.36, 40.87], [0.67, 2.8, 40.57], [-3.12, 3.61, 40.55], [-1.44, 1.52, 40.44], [-15.44, 5.96, 40.56], [-5.0, 2.03, 40.15], [-1.63, 5.91, 40.04], [-5.0, 6.32, 39.63], [0.74, 5.04, 39.56], [-1.16, 3.64, 39.1], [-2.99, 2.17, 38.47], [-5.23, 3.78, 38.4], [-0.62, 1.33, 38.13], [-5.35, 8.11, 37.95], [-3.09, 6.89, 37.78], [-0.83, 5.62, 37.59], [0.79, 3.63, 37.51], [-2.81, 4.14, 37.11], [-4.96, 5.74, 37.02], [-15.0, 7.24, 36.5], [1.16, 5.82, 35.97], [-2.8, 1.57, 35.95], [-4.6, 7.91, 35.56], [-2.96, 5.93, 35.42], [-0.72, 4.67, 35.25], [-14.71, 9.26, 35.08], [-4.96, 4.36, 34.94], [-0.44, 1.93, 34.55], [-2.6, 3.52, 34.53], [-4.47, 2.1, 33.99], [-4.57, 6.52, 33.47], [1.31, 5.22, 33.45], [-2.18, 5.71, 32.98], [-0.63, 3.73, 32.86], [-14.61, 8.35, 32.69], [-4.18, 4.15, 32.58], [-2.56, 2.14, 32.44], [-6.16, 2.68, 32.13], [-0.23, 1.25, 32.0], [-0.26, 5.68, 31.21], [-2.24, 4.38, 30.86], [-4.39, 5.87, 30.86], [-0.04, 3.27, 30.41], [-6.39, 4.41, 30.32], [-4.13, 3.22, 30.2], [-2.01, 2.0, 30.09], [-0.17, 0.51, 29.45], [-2.07, 6.43, 29.4], [-4.21, 7.87, 29.67], [-5.99, 6.42, 28.92]], "relaxed_positions_A": [[-12.64, 7.13, 7.13], [-10.83, 9.7, 7.5], [-12.64, 10.58, 8.74], [-12.64, 5.67, 9.97], [-10.83, 8.32, 10.5], [-14.44, 5.43, 12.62], [-12.64, 8.06, 13.13], [-10.83, 8.99, 14.35], [-12.64, 9.92, 15.57], [-12.64, 6.71, 16.08], [-10.83, 9.7, 18.24], [-10.83, 6.49, 18.75], [-12.64, 7.42, 19.97], [-10.83, 8.34, 21.2], [-12.64, 10.98, 21.7], [-12.65, 8.09, 23.87], [-12.72, 4.93, 24.35], [-10.82, 5.83, 25.5], [-12.52, 6.66, 26.9], [-10.75, 9.21, 27.08], [-9.03, 7.13, 7.13], [-9.03, 3.86, 7.5], [-10.84, 4.74, 8.74], [-9.03, 5.67, 9.97], [-7.22, 8.32, 10.5], [-10.83, 5.43, 12.62], [-9.03, 8.06, 13.13], [-7.22, 8.99, 14.35], [-10.83, 4.08, 15.57], [-9.03, 6.71, 16.08], [-9.03, 3.86, 18.24], [-7.22, 6.49, 18.75], [-9.03, 7.42, 19.97], [-7.22, 8.34, 21.2], [-10.83, 5.14, 21.7], [-9.04, 8.11, 23.78], [-9.08, 4.9, 24.2], [-7.24, 5.8, 25.4], [-8.99, 6.71, 26.66], [-9.07, 3.55, 27.08], [-5.42, 7.13, 7.13], [-5.42, 3.86, 7.5], [-7.23, 4.74, 8.74], [-5.42, 5.67, 9.97], [-5.42, 2.48, 10.5], [-7.22, 5.43, 12.62], [-5.42, 8.06, 13.13], [-5.42, 3.15, 14.35], [-7.22, 4.08, 15.57], [-5.42, 6.71, 16.08], [-5.42, 3.86, 18.24], [-3.61, 6.49, 18.75], [-5.42, 7.42, 19.97], [-5.42, 2.5, 21.2], [-7.22, 5.14, 21.7], [-5.43, 8.09, 23.8], [-5.37, 4.88, 24.24], [-3.64, 5.74, 25.63], [-5.51, 6.69, 26.73], [-5.54, 3.46, 27.03], [-0.0, 1.29, 7.13], [-14.44, 9.7, 7.5], [-0.01, 4.74, 8.74], [-14.44, 11.51, 9.97], [-14.44, 8.32, 10.5], [0.0, 5.43, 12.62], [0.0, 2.22, 13.13], [-14.44, 8.99, 14.35], [0.0, 4.08, 15.57], [0.0, 0.87, 16.08], [-14.44, 9.7, 18.24], [-14.44, 6.49, 18.75], [0.0, 1.58, 19.97], [-14.44, 8.34, 21.2], [0.0, 5.14, 21.7], [0.01, 2.2, 23.94], [-14.45, 10.72, 24.52], [-14.45, 5.74, 25.78], [-0.04, 0.71, 27.07], [-14.37, 9.14, 27.51], [-1.81, 7.13, 7.13], [-1.81, 3.86, 7.5], [-3.62, 4.74, 8.74], [-1.81, 5.67, 9.97], [-1.81, 2.48, 10.5], [-3.61, 5.43, 12.62], [-3.61, 2.22, 13.13], [-1.81, 3.15, 14.35], [-3.61, 4.08, 15.57], [-1.81, 6.71, 16.08], [-1.81, 3.86, 18.24], [0.0, 6.49, 18.75], [-3.61, 1.58, 19.97], [-1.81, 2.5, 21.2], [-3.61, 5.14, 21.7], [-3.61, 2.19, 23.87], [-1.78, 4.85, 24.43], [-0.03, 5.7, 25.79], [-1.91, 6.56, 27.01], [-1.88, 3.35, 27.28], [-13.51, 7.27, 40.93], [-7.43, 5.71, 40.63], [-11.22, 6.53, 40.61], [-9.54, 4.43, 40.51], [-7.29, 3.03, 40.62], [-13.1, 4.94, 40.21], [-9.73, 8.82, 40.11], [-13.1, 9.23, 39.7], [-7.36, 7.95, 39.62], [-9.26, 6.55, 39.16], [-11.09, 5.08, 38.54], [-13.33, 6.69, 38.47], [-8.72, 4.24, 38.19], [-13.46, 11.03, 38.01], [-11.19, 9.8, 37.85], [-8.93, 8.54, 37.65], [-7.31, 6.54, 37.58], [-10.91, 7.05, 37.18], [-13.06, 8.65, 37.08], [-6.86, 4.31, 36.56], [-6.94, 8.73, 36.04], [-10.9, 4.49, 36.01], [-12.7, 10.82, 35.63], [-11.07, 8.84, 35.48], [-8.82, 7.58, 35.31], [-6.57, 6.33, 35.15], [-13.06, 7.27, 35.0], [-8.54, 4.84, 34.62], [-10.7, 6.43, 34.59], [-12.57, 5.0, 34.08], [-12.69, 9.43, 33.55], [-6.73, 8.13, 33.45], [-10.36, 8.6, 33.03], [-8.71, 6.66, 32.91], [-6.44, 5.4, 32.74], [-12.31, 7.06, 32.63], [-10.7, 5.13, 32.44], [-14.23, 5.63, 32.27], [-8.35, 4.27, 32.09], [-8.41, 8.65, 31.5], [-10.38, 7.24, 30.86], [-12.44, 8.74, 30.89], [-7.98, 6.38, 30.41], [-14.36, 7.39, 30.43], [-12.1, 6.38, 29.32], [-9.89, 4.93, 30.09], [-6.44, 8.65, 30.11], [-10.18, 9.68, 30.21], [-14.08, 5.09, 29.84], [-14.3, 10.35, 31.05], [-5.38, 4.35, 40.93], [0.69, 2.79, 40.63], [-3.1, 3.61, 40.61], [-1.42, 1.51, 40.51], [-15.41, 5.95, 40.62], [-4.98, 2.02, 40.21], [-1.61, 5.9, 40.11], [-4.98, 6.31, 39.7], [0.76, 5.03, 39.62], [-1.14, 3.63, 39.16], [-2.97, 2.16, 38.54], [-5.21, 3.77, 38.47], [-0.6, 1.32, 38.19], [-5.33, 8.11, 38.01], [-3.06, 6.88, 37.85], [-0.81, 5.62, 37.65], [0.82, 3.62, 37.58], [-2.78, 4.13, 37.18], [-4.94, 5.73, 37.08], [-14.98, 7.23, 36.56], [1.19, 5.81, 36.04], [-2.78, 1.57, 36.01], [-4.57, 7.9, 35.63], [-2.94, 5.92, 35.48], [-0.7, 4.66, 35.31], [-14.69, 9.25, 35.15], [-4.93, 4.35, 35.0], [-0.41, 1.92, 34.62], [-2.58, 3.51, 34.59], [-4.45, 2.09, 34.06], [-4.55, 6.54, 33.5], [1.34, 5.21, 33.51], [-2.15, 5.71, 33.04], [-0.61, 3.75, 32.88], [-14.59, 8.35, 32.72], [-4.16, 4.15, 32.63], [-2.56, 2.17, 32.45], [-6.14, 2.69, 32.15], [-0.22, 1.25, 32.06], [-0.26, 5.71, 31.22], [-2.23, 4.41, 30.9], [-4.38, 5.89, 30.89], [-0.02, 3.27, 30.45], [-6.39, 4.45, 30.32], [-4.12, 3.28, 30.2], [-2.01, 2.03, 30.1], [-0.15, 0.57, 29.46], [-2.1, 6.46, 29.44], [-4.19, 7.91, 29.71], [-5.97, 6.47, 28.95]], "largest_force_eV_per_A": 0.017}, "notes_on_the_results": {"warnings": ["The joined cell has rearranged, moving an atom of Cu in CuAl by 2.3 Å, and another search could end elsewhere.", "Alone, the slab of CuAl has rearranged, moving an atom of Cu by 2.4 Å, much as in the joined cell. Its bare levels are that slab's, and the work is measured against it."]}, "run_times": ["structure search with the learned potential PET-MAD and D3 (200 atoms): 600 s on 16 vCPUs (AMD EPYC).", "r²SCAN+rVV10 potentials and edges of a bulk crystal in our DFT code (5 atoms): 10 s on 16 vCPUs (Intel Xeon).", "HSE06 band edges of a bulk crystal in our DFT code (5 atoms): 16 s on 16 vCPUs (Intel Xeon).", "r²SCAN+rVV10 relaxation of a slab in our DFT code, 7 runs (100 to 200 atoms): 215 to 2,272 s each on 16 vCPUs (Intel Xeon).", "r²SCAN+rVV10 single point of a slab in our DFT code, 3 runs (200 atoms): 342 to 355 s each on 60 vCPUs (Intel Xeon).", "r²SCAN+rVV10 single point of a slab in our DFT code, 4 runs (100 atoms): 123 to 373 s each on 16 vCPUs (Intel Xeon)."]}